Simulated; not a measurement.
{"material": "P-3m1 Ho₂O₂Se(0001) on P6₃mc ZnO(0001)A", "family": "junctions of semiconductors and insulators", "design": {"substrate": "ZnO", "film": "Ho2O2Se", "fit": 1}, "method": "One abrupt interface between two stoichiometric slabs in vacuum, at 0 K, with the film strained to the substrate. Each crystal was relaxed beforehand in r²SCAN+rVV10 in VASP. The learned potential PET-MAD ranked its faces and endings, and with D3 chose the arrangement, and but for a ferromagnet set the film's thinning and inner displacements and each slab's far face, which DFT holds as they are. r²SCAN+rVV10 in our DFT code (PAW, 480 eV, dipole correction) relaxed up to 6 Å on each side of the interface, and the same atoms of each slab alone, for up to three pairs of endings. The values are those of the pair with the highest work of separation less what its two cuts cost in the potential. Band edges are those of the unstrained bulk crystals in HSE06, plus any spin–orbit shift from r²SCAN in VASP, lined up by the atoms' potentials in each slab's middle, and followed to the interface along any field there.", "check_against_measurements": {"summary": "The valence offsets were compared with published measurements on 103 pairs, whatever face was measured, and the conduction offsets on 40, many of them derived from measured gaps. They were 0.91 and 0.93 eV off (root mean square). Half of the valence offsets were within 0.38 eV, but 19 missed by over 1 eV, and the worst by 3.9 eV. Sorted afterwards, those with a face that is said to be made neutral by a partly filled plane, or with a warning of a field, did no better than predicting no change, and those with a gap of over 6 eV were about 1.2 eV off. The work and the dipole are unchecked. About a fifth of the library was added after this comparison: most of its magnets, ordered alloys and semimetals, every crystal of over 24 atoms, and those with Pr, Nd or a noble gas.", "properties": {"valence offset": {"bar": "missed, with a mean error in a change of 0.92 eV, against a bar of 0.35 and 1.76 for predicting no change", "least_change_taken_as_resolved": "0.95 eV"}, "conduction offset": {"bar": "missed, with a mean error in a change of 0.70 eV, against a bar of 0.35 and 1.42 for predicting no change", "least_change_taken_as_resolved": "0.95 eV"}}}, "known_limit": "Where our DFT code holds a lanthanide's 4f shell in the core, it uses pslibrary's PAW files with an added f projector. That projector was set by agreement with VASP, so a repeat in VASP isn't wholly independent. Where a line on other endings gives only their values, their warnings weren't printed. Such an ending may have a field, charge in its bands, next to no gap or rearranged atoms, as about half of those in a test of junctions did.", "warnings": ["The 4f electrons of Ho are held in the core, as for a trivalent atom.", "Nothing tests whether the two crystals would react, or whether this interface could be grown. Other faces, endings or oxygen contents can give very different values."], "caution": "Some of these results are doubtful; see the notes after them.", "substrate": {"formula": "ZnO", "space_group": "P6_3mc", "lattice_lengths_A": [3.232, 3.232, 5.202], "face": "(0001)A", "cells_in_the_ending": 4, "outer_planes_before_relaxing": "O, Zn₄ at 2.0 Å, O₄ at 2.6 Å", "hse06_gap_eV": 2.52, "spin_orbit_coupling_included": true, "bare_ionisation_energy_eV": 7.42, "bare_electron_affinity_eV": 4.9}, "film": {"formula": "Ho2O2Se", "space_group": "P-3m1", "lattice_lengths_A": [3.79, 3.79, 6.744], "face": "(0001)", "cells_in_the_ending": 1, "outer_planes_before_relaxing": "O, Ho at 0.6 Å, Se at 2.5 Å", "hse06_gap_eV": 2.96, "spin_orbit_coupling_included": true, "bare_ionisation_energy_eV": 4.9, "bare_electron_affinity_eV": 1.94}, "fit": "3 cells of Ho₂O₂Se(0001) on 4 of ZnO(0001)A, with [01-10] along [11-20], in 36.2 Å² and 117 atoms; the film is strained by −1.5% and −1.5% in the plane and +1.3% along its normal", "values": {"valence_offset_eV": 1.47, "conduction_offset_eV": 1.91, "work_of_separation_J_per_m2": 1.98, "shortest_distance_across_A": 1.99, "interface_dipole_eV": -1.05, "alignment": "staggered (type II), with the lower conduction edge in ZnO and the higher valence edge in Ho₂O₂Se"}, "standard_errors": {"work_of_separation_J_per_m2": 0.06, "valence_offset_eV": 0.33, "conduction_offset_eV": 0.33, "interface_dipole_eV": 0.97, "shortest_distance_across_A": 0.01}, "definitions": {"valence_offset_eV": "The film's valence edge less the substrate's.", "conduction_offset_eV": "The film's conduction edge less the substrate's.", "work_of_separation_J_per_m2": "The energy to part the interface into two relaxed slabs, with the film still strained.", "shortest_distance_across_A": "The shortest distance between an atom of the substrate and one of the film.", "interface_dipole_eV": "How far joining raises the film's levels against the substrate's, from where a common vacuum level puts them.", "standard_errors": "Rough allowances for tied endings, a field in a slab or charge in r²SCAN's bands. They aren't statistical, and leave out the method's own error."}, "search": ["the learned potential PET-MAD, with D3's dispersion, relaxed 32 placings of 2 pairs of endings, and has a work of separation of 2.01 J/m² for this one", "ZnO(0001)A is made neutral by a partly filled outer plane, and ends, before relaxing and in 4 cells of its face, in O, Zn₄ at 2.0 Å, O₄ at 2.6 Å", "Ho₂O₂Se ends, before relaxing and in one cell of its face, in O, Ho at 0.6 Å, Se at 2.5 Å", "the potential has no spin, and was given Y in place of Ho"], "other_endings": ["in the same DFT with ZnO ending in Zn₃, O₄ at 0.6 Å, Zn₄ at 2.6 Å, which ranks 0.08 J/m² behind: valence offset +2.12 eV, conduction offset +2.56 eV, dipole +0.89 eV and work of separation 1.87 J/m²", "another pair of endings ties with the first, in this ranking or in the potential's alone, so its values could have come first"], "bonding": "shortest distance across 1.99 Å (O–Zn, the film's atom first); contacts within 1.17 times their covalent radii and 0.7 Å of both atoms' shortest: O–Zn 8.3 per nm² at 1.99 Å, Ho–O 8.3 per nm² at 2.19 Å", "structure": {"cell_A": [[6.464, 0.0, 0.0], [-3.232, 5.598, 0.0], [0.0, 0.0, 56.0]], "symbols": "O O O Zn Zn Zn Zn O O O O Zn Zn Zn Zn O O O O Zn Zn Zn Zn O O O O Zn Zn Zn Zn O O O O Zn Zn Zn Zn O O O O Zn Zn Zn Zn O O O O Zn Zn Zn Zn O O O O Zn Zn Zn Zn O O O O Zn Zn Zn Zn O O Ho Se Ho O O Ho Se Ho O O Ho Se Ho O O Ho Se Ho O O Ho Se Ho O O Ho Se Ho O O Ho Se Ho O O Ho Se Ho O O Ho Se Ho O", "substrate_atoms": 72, "positions_from_the_learned_potential_A": [[3.26, 3.75, 6.75], [1.61, 0.9, 6.74], [-0.03, 3.75, 6.75], [1.61, 4.39, 7.32], [2.99, 2.0, 7.32], [-1.62, 4.67, 7.25], [0.24, 2.0, 7.32], [1.62, 4.68, 9.26], [3.24, 1.86, 9.26], [-1.62, 4.67, 9.3], [-0.01, 1.86, 9.26], [4.85, 0.93, 9.9], [3.25, 3.74, 9.9], [1.62, 0.91, 9.9], [-0.02, 3.74, 9.9], [4.85, 0.93, 11.87], [3.23, 3.73, 11.87], [1.62, 0.93, 11.87], [-0.0, 3.73, 11.87], [1.62, 4.66, 12.5], [3.23, 1.87, 12.5], [-1.62, 4.66, 12.5], [-0.0, 1.87, 12.5], [1.62, 4.66, 14.47], [3.23, 1.87, 14.47], [-1.62, 4.66, 14.47], [-0.0, 1.87, 14.47], [4.85, 0.93, 15.1], [3.23, 3.73, 15.1], [1.62, 0.93, 15.1], [-0.0, 3.73, 15.1], [4.85, 0.93, 17.07], [3.23, 3.73, 17.07], [1.62, 0.93, 17.07], [-0.0, 3.73, 17.07], [1.62, 4.66, 17.7], [3.23, 1.87, 17.7], [-1.62, 4.66, 17.7], [-0.0, 1.87, 17.7], [1.62, 4.66, 19.67], [3.23, 1.87, 19.67], [-1.62, 4.66, 19.67], [-0.0, 1.87, 19.67], [4.85, 0.93, 20.3], [3.23, 3.73, 20.3], [1.62, 0.93, 20.3], [-0.0, 3.73, 20.3], [4.85, 0.93, 22.27], [3.23, 3.73, 22.27], [1.62, 0.93, 22.27], [-0.0, 3.73, 22.27], [1.62, 4.66, 22.9], [3.23, 1.87, 22.9], [-1.62, 4.66, 22.9], [-0.0, 1.87, 22.9], [1.6, 4.62, 24.87], [3.28, 1.87, 24.87], [-1.65, 4.7, 24.87], [-0.0, 1.87, 24.89], [4.87, 0.88, 25.48], [3.23, 3.73, 25.51], [1.65, 0.97, 25.48], [-0.05, 3.74, 25.48], [4.92, 0.76, 27.46], [3.23, 3.73, 27.49], [1.73, 1.08, 27.46], [-0.19, 3.76, 27.46], [1.51, 4.47, 28.1], [3.45, 1.87, 28.1], [-1.73, 4.85, 28.1], [-0.0, 1.87, 27.98], [0.0, 1.87, 29.9], [2.16, 5.6, 49.26], [4.31, 1.86, 48.66], [0.0, 1.87, 46.64], [5.38, 0.0, 44.63], [4.31, 1.87, 44.03], [5.39, 0.0, 42.33], [4.31, 1.87, 41.75], [0.0, 1.87, 39.77], [5.39, 0.0, 37.78], [4.31, 1.87, 37.2], [5.39, 0.0, 35.5], [4.3, 1.87, 34.9], [0.0, 1.87, 33.0], [5.48, 0.16, 30.86], [3.93, 1.89, 30.05], [2.16, 1.87, 49.26], [1.08, 3.73, 48.66], [3.23, 3.73, 46.64], [2.15, 1.87, 44.63], [1.08, 3.73, 44.03], [2.16, 1.87, 42.33], [1.08, 3.73, 41.75], [3.23, 3.73, 39.77], [2.16, 1.87, 37.78], [1.08, 3.73, 37.2], [2.16, 1.87, 35.5], [1.08, 3.74, 34.9], [3.23, 3.73, 32.85], [1.97, 1.88, 30.86], [1.29, 4.06, 30.05], [-1.08, 3.73, 49.26], [-2.15, 5.6, 48.66], [3.23, 0.0, 46.64], [-1.08, 3.73, 44.63], [1.08, 0.0, 44.03], [-1.08, 3.73, 42.33], [1.08, 0.0, 41.75], [3.23, 0.0, 39.77], [-1.08, 3.73, 37.78], [1.08, 0.0, 37.2], [-1.08, 3.73, 35.5], [-2.15, 5.59, 34.9], [3.23, 0.0, 32.85], [-0.99, 3.58, 30.86], [-1.98, 5.26, 30.05]], "relaxed_positions_A": [[3.26, 3.75, 6.75], [1.61, 0.9, 6.74], [-0.03, 3.75, 6.75], [1.61, 4.39, 7.32], [2.99, 2.0, 7.32], [-1.62, 4.67, 7.25], [0.24, 2.0, 7.32], [1.62, 4.68, 9.26], [3.24, 1.86, 9.26], [-1.62, 4.67, 9.3], [-0.01, 1.86, 9.26], [4.85, 0.93, 9.9], [3.25, 3.74, 9.9], [1.62, 0.91, 9.9], [-0.02, 3.74, 9.9], [4.85, 0.93, 11.87], [3.23, 3.73, 11.87], [1.62, 0.93, 11.87], [0.0, 3.73, 11.87], [1.62, 4.66, 12.5], [3.23, 1.87, 12.5], [-1.62, 4.66, 12.5], [0.0, 1.87, 12.5], [1.62, 4.66, 14.47], [3.23, 1.87, 14.47], [-1.62, 4.66, 14.47], [0.0, 1.87, 14.47], [4.85, 0.93, 15.1], [3.23, 3.73, 15.1], [1.62, 0.93, 15.1], [0.0, 3.73, 15.1], [4.85, 0.93, 17.07], [3.23, 3.73, 17.07], [1.62, 0.93, 17.07], [0.0, 3.73, 17.07], [1.62, 4.66, 17.7], [3.23, 1.87, 17.7], [-1.62, 4.66, 17.7], [0.0, 1.87, 17.7], [1.62, 4.66, 19.67], [3.23, 1.87, 19.67], [-1.62, 4.66, 19.67], [0.0, 1.87, 19.67], [4.85, 0.93, 20.3], [3.23, 3.73, 20.3], [1.62, 0.93, 20.3], [0.0, 3.73, 20.3], [4.85, 0.93, 22.27], [3.23, 3.73, 22.27], [1.62, 0.93, 22.27], [0.0, 3.73, 22.27], [1.62, 4.66, 22.9], [3.23, 1.87, 22.9], [-1.62, 4.66, 22.9], [0.0, 1.87, 22.9], [1.59, 4.62, 24.86], [3.29, 1.87, 24.86], [-1.65, 4.71, 24.86], [-0.0, 1.87, 24.88], [4.87, 0.88, 25.49], [3.23, 3.73, 25.52], [1.65, 0.98, 25.49], [-0.06, 3.74, 25.49], [4.92, 0.75, 27.46], [3.23, 3.73, 27.48], [1.74, 1.09, 27.46], [-0.2, 3.76, 27.46], [1.51, 4.47, 28.12], [3.46, 1.87, 28.12], [-1.74, 4.86, 28.12], [-0.0, 1.87, 27.99], [-0.0, 1.87, 29.91], [2.16, 5.6, 49.18], [4.31, 1.87, 48.58], [0.0, 1.87, 46.57], [5.39, 0.0, 44.55], [4.31, 1.87, 43.95], [5.39, 0.0, 42.26], [4.31, 1.87, 41.68], [0.0, 1.87, 39.69], [5.39, 0.01, 37.7], [4.31, 1.87, 37.12], [5.39, 0.0, 35.43], [4.3, 1.87, 34.85], [0.0, 1.87, 32.97], [5.48, 0.16, 30.86], [3.92, 1.88, 30.05], [2.16, 1.87, 49.18], [1.08, 3.73, 48.58], [3.23, 3.74, 46.57], [2.15, 1.87, 44.55], [1.08, 3.74, 43.95], [2.16, 1.87, 42.26], [1.08, 3.74, 41.68], [3.23, 3.74, 39.69], [2.16, 1.87, 37.7], [1.08, 3.74, 37.12], [2.16, 1.87, 35.43], [1.09, 3.75, 34.85], [3.23, 3.73, 32.82], [1.97, 1.87, 30.86], [1.29, 4.06, 30.05], [-1.07, 3.74, 49.18], [-2.15, 5.6, 48.58], [3.23, 0.0, 46.57], [-1.08, 3.74, 44.55], [1.08, 0.01, 43.95], [-1.08, 3.74, 42.26], [1.08, 0.0, 41.68], [3.23, 0.0, 39.69], [-1.08, 3.74, 37.7], [1.08, 0.01, 37.12], [-1.08, 3.74, 35.43], [-2.15, 5.59, 34.85], [3.23, 0.0, 32.81], [-0.99, 3.57, 30.86], [-1.98, 5.25, 30.05]], "largest_force_eV_per_A": 0.012}, "notes_on_the_results": {"warnings": ["The slab of ZnO carries a field, by which its levels are put 0.44 eV higher at the interface than in its middle. The values are less sure for that.", "Alone, the slab of ZnO has states deep in its gap, as a face that isn't fully reconstructed does. Its bare levels, the dipole and the work may therefore be far from a real surface's."]}, "run_times": ["structure search with the learned potential PET-MAD and D3 (117 atoms): 288 s on 16 vCPUs (AMD EPYC).", "r²SCAN+rVV10 potentials and edges of a bulk crystal in our DFT code, 2 runs (4 to 5 atoms): 4 to 5 s each on 16 vCPUs (AMD EPYC).", "HSE06 band edges of a bulk crystal in our DFT code (4 atoms): 13 s on 16 vCPUs (Intel Xeon).", "HSE06 band edges of a bulk crystal in our DFT code (5 atoms): 34 s on 16 vCPUs (AMD EPYC).", "r²SCAN+rVV10 relaxation of a slab in our DFT code, 5 runs (45 to 117 atoms): 80 to 981 s each on 16 vCPUs (AMD EPYC, Intel Xeon).", "r²SCAN+rVV10 single point of a slab in our DFT code, 5 runs (45 to 117 atoms): 33 to 239 s each on 16 vCPUs (AMD EPYC)."]}